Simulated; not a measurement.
{"formula": "FrSr2Ta3O10", "space_group": "P4/mmm", "property": "phonon spectrum", "method": {"name": "harmonic phonons by finite displacements in r²SCAN", "program": "Our DFT code for the forces and phonopy 4.13 for the interpolation, with our own scripts for the force constants and sums", "known_error": "In our tests of r²SCAN, 11 of 136 crystals with a measured structure had an imaginary mode, and in 7 crystals whose lowest mode was at 20i to 73i cm⁻¹, VASP's lay within 9 cm⁻¹ of it."}, "notes": ["The force constants are from frozen waves at 6 distinct wavevectors, on a superlattice that is at least 7 Å across.", "The LO–TO splitting is from Born charges and ε∞ found by perturbation theory in our DFT code with r²SCAN.", "The zone's boundary is listed only where a wave doubles the cell.", "The dispersion's lines are in the reciprocal axes of the conventional cell, and run from Γ up to the wave that doubles the primitive cell. A point with * is interpolated, which is least sure for the lowest branches, and can make a real mode imaginary. At ζ = 0 the longitudinal modes have their shift for that direction. On a superlattice under 10 Å across, a low mode with * can be off by half or more, as one was in our test of HfVGe.", "A negative frequency is an imaginary one.", "The vibrations are calculated without spin–orbit coupling, which can shift them with such heavy atoms.", "The remaining notes are on the crystal's structure and ground state.", "Nearly all the compounds of Fr from which the hull is built are copies of like elements' compounds, so a missing competing phase is likelier than usual.", "The gap in r²SCAN is typically 20 to 30% too narrow, by our tests."], "caution": "Some of these results are doubtful; see the notes after them.", "values": {"has_imaginary_modes": true, "most_imaginary_frequency_cm-1": -166, "most_imaginary_at": "A", "highest_frequency_cm-1": 969, "optical_frequencies_at_gamma_cm-1": [38, 38, 48, 51, 51, 73, 73, 80, 102, 102, 118, 118, 121, 148, 148, 160, 169, 208, 208, 230, 230, 232, 232, 238, 238, 248, 258, 258, 308, 308, 316, 316, 380, 431, 460, 568, 568, 569, 569, 626, 639, 639, 747, 904, 940], "frequencies_at_zone_boundary_cm-1": {"M": [-166, -57, -57, 31, 66, 66, 103, 103, 126, 126, 126, 126, 128, 141, 149, 149, 160, 160, 166, 166, 186, 210, 210, 273, 273, 281, 281, 325, 325, 354, 354, 398, 398, 419, 431, 431, 468, 469, 528, 568, 568, 609, 696, 791, 807, 911, 915, 969], "A": [-166, -59, -59, 31, 68, 68, 105, 105, 126, 126, 126, 126, 130, 139, 152, 152, 160, 160, 162, 162, 186, 211, 211, 274, 274, 280, 280, 326, 326, 353, 353, 398, 398, 419, 431, 431, 468, 469, 529, 568, 568, 609, 696, 792, 807, 911, 915, 969], "X": [-42, 31, 39, 71, 79, 85, 86, 90, 98, 100, 106, 109, 116, 120, 148, 162, 162, 179, 200, 212, 218, 228, 240, 248, 271, 285, 305, 313, 345, 348, 351, 351, 355, 356, 386, 391, 452, 463, 540, 542, 550, 627, 628, 760, 767, 897, 900, 919], "R": [-21, 31, 34, 71, 79, 86, 86, 94, 94, 95, 106, 109, 116, 120, 144, 149, 179, 180, 200, 211, 216, 233, 237, 257, 261, 285, 305, 313, 343, 351, 351, 351, 354, 356, 384, 391, 452, 463, 540, 542, 550, 627, 628, 761, 766, 897, 901, 919], "Z": [18, 18, 30, 30, 32, 48, 53, 53, 73, 73, 86, 102, 102, 118, 118, 122, 148, 148, 165, 169, 208, 208, 229, 229, 233, 233, 238, 238, 248, 258, 258, 308, 308, 316, 316, 410, 459, 460, 568, 568, 569, 569, 639, 639, 728, 747, 938, 940]}, "dispersion_cm-1": {"(ζ, 0, 0)": {"ζ = 0": [0, 0, 0, 38, 38, 48, 51, 51, 73, 74, 80, 102, 118, 118, 118, 121, 148, 160, 164, 169, 208, 230, 230, 232, 232, 238, 238, 248, 251, 257, 308, 308, 316, 316, 380, 407, 431, 460, 568, 569, 569, 601, 626, 639, 747, 791, 904, 940], "ζ = 1/4*": [31, 37, 45, 48, 60, 66, 72, 84, 85, 113, 114, 114, 121, 140, 154, 160, 164, 167, 177, 203, 205, 227, 229, 230, 239, 246, 285, 296, 299, 300, 316, 327, 337, 347, 384, 398, 448, 450, 557, 558, 568, 622, 634, 705, 748, 868, 897, 917], "ζ = 1/2": [-42, 31, 39, 71, 79, 85, 86, 90, 98, 100, 106, 109, 116, 120, 148, 162, 162, 179, 200, 212, 218, 228, 240, 248, 271, 285, 305, 313, 345, 348, 351, 351, 355, 356, 386, 391, 452, 463, 540, 542, 550, 627, 628, 760, 767, 897, 900, 919]}, "(ζ, ζ, 0)": {"ζ = 0": [0, 0, 0, 38, 38, 48, 51, 51, 73, 74, 80, 102, 118, 118, 118, 121, 148, 160, 164, 169, 208, 230, 230, 232, 232, 238, 238, 248, 251, 257, 308, 308, 316, 316, 380, 407, 431, 460, 568, 569, 569, 601, 626, 639, 747, 791, 904, 940], "ζ = 1/4*": [35, 53, 53, 60, 67, 82, 97, 102, 106, 118, 126, 130, 145, 146, 156, 157, 166, 167, 178, 191, 210, 222, 224, 238, 251, 252, 254, 262, 289, 322, 349, 353, 363, 397, 415, 417, 449, 450, 554, 564, 565, 616, 663, 741, 765, 895, 897, 912], "ζ = 1/2": [-166, -57, -57, 31, 66, 66, 103, 103, 126, 126, 126, 126, 128, 141, 149, 149, 160, 160, 166, 166, 186, 210, 210, 273, 273, 281, 281, 325, 325, 354, 354, 398, 398, 419, 431, 431, 468, 469, 528, 568, 568, 609, 696, 791, 807, 911, 915, 969]}, "(0, 0, ζ)": {"ζ = 0": [0, 0, 0, 38, 38, 51, 51, 64, 73, 73, 80, 102, 102, 118, 118, 122, 148, 148, 165, 169, 208, 208, 230, 230, 232, 232, 238, 238, 248, 257, 257, 308, 308, 316, 316, 410, 459, 460, 568, 568, 569, 569, 639, 639, 728, 747, 938, 940], "ζ = 1/4*": [11, 11, 19, 34, 34, 52, 52, 57, 73, 73, 84, 102, 102, 118, 118, 122, 148, 148, 165, 169, 208, 208, 230, 230, 233, 233, 238, 238, 248, 258, 258, 308, 308, 315, 316, 410, 459, 460, 568, 568, 569, 569, 639, 639, 728, 747, 938, 940], "ζ = 1/2": [18, 18, 30, 30, 32, 48, 53, 53, 73, 73, 86, 102, 102, 118, 118, 122, 148, 148, 165, 169, 208, 208, 229, 229, 233, 233, 238, 238, 248, 258, 258, 308, 308, 316, 316, 410, 459, 460, 568, 568, 569, 569, 639, 639, 728, 747, 938, 940]}}, "density_of_states": {"bin_width_cm-1": 50, "percent_of_modes": [5, 10, 14, 10, 11, 7, 7, 6, 5, 3, 2, 5, 3, 1, 1, 3, 0, 2, 4, 0], "percent_imaginary": 1.2}, "mean_frequency_cm-1": null, "zero_point_energy_meV_per_atom": null, "vibrational_entropy_J_per_K_mol_atoms": null, "isochoric_heat_capacity_J_per_K_mol_atoms": null}, "structure": {"cell": {"a": 3.94, "c": 15.601}, "sites": [["Fr", "1a", 0, 0, 0], ["Sr", "2g", 0, 0, 0.357], ["Ta", "1d", 0.5, 0.5, 0.5], ["Ta", "2h", 0.5, 0.5, 0.2214], ["O", "2e", 0, 0.5, 0.5], ["O", "2h", 0.5, 0.5, 0.1079], ["O", "2h", 0.5, 0.5, 0.3748], ["O", "4i", 0, 0.5, 0.2474]], "relaxed_in": "r²SCAN", "starting_structure": "a guess, made by putting other elements into another crystal's structure, with its cell estimated from like compounds, by learned potentials and a fit to DFT's volumes"}, "ground_state": {"method": "r²SCAN", "program": "our DFT code", "energy_above_hull_meV_per_atom": 0, "magnetic_order": "none"}, "notes_on_the_results": {"notes": ["There are imaginary modes at 4 of the 6 wavevectors that were calculated. The lowest calculated mode is 166i cm⁻¹ at A. It has 100% of its kinetic energy on O, and moves the atoms mostly perpendicular to c. O moves furthest. So the crystal would distort at 0 K, unless zero-point motion prevents it. Heat can make such a structure stable, which harmonic phonons can't show.", "The optical frequencies at Γ are without the shift of the longitudinal modes, which takes none above the highest.", "The sums over the modes don't count as values, since they need every mode to be real. With every imaginary mode, which is 1.2% of all, taken as a real one of the same size, the sums over the zone give a mean frequency of 316 cm⁻¹, a zero-point energy of 58.7 meV per atom, and at 298 K an entropy of 25.6 and a heat capacity of 19.9 J/(K·mol of atoms). The lowest gap in the spectrum runs from 469 to 528 cm⁻¹."]}, "run_times": {"this_property": ["Our DFT code, r²SCAN single point (16 atoms, 128 k-points): 12 s on 4 vCPUs (AMD EPYC).", "Our DFT code, r²SCAN single point, 51 runs: from 13 s (16 atoms, 128 k-points) to 92 s (32 atoms, 64 k-points) on 16 vCPUs, summing to 32 min.", "Our DFT code, r²SCAN DFPT permittivity and Born charges with their ground state (16 atoms, 64 k-points, 128-point k-mesh for the field's response in a reduced basis): 2.0 min on 16 vCPUs (Intel Xeon).", "phonopy, phonon spectrum and thermal properties from given force constants (16 atoms): 3 s on 4 vCPUs (AMD EPYC).", "phonopy, phonon density of states from given force constants (16 atoms): 2 s on 4 vCPUs (AMD EPYC).", "phonopy, phonon dispersion from given force constants (16 atoms): 2 s on 4 vCPUs (AMD EPYC).", "Together these used 9.1 vCPU-hours."]}}